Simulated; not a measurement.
{"formula": "CaCu4Si2", "space_group": "I4/mcm", "property": "orbital make-up of the electronic states", "method": {"name": "r²SCAN, with Löwdin's projections of the states", "program": "our DFT code", "known_error": "In our tests on 61 crystals, our DFT code and VASP agreed within 0.05 eV on a centre and 1 point on a share nine times in ten, but another choice of orbitals often changes a share by 10 to 60% of itself, and typically moves a centre by 0.1 eV, or by 0.3 for an early metal's d and 0.7 for a metal's p."}, "notes": ["Our DFT code projects the states on free atoms' orbitals, made orthogonal by Löwdin's method, and our own script averages over energy, so counts and shares are approximate.", "A shell's centre is the mean energy of the middle 80% of its filled states, over all its element's atoms, and its marks are the means around their 10% and 90% points. Its count includes its share of the bonds, so a formally empty shell has one too.", "Energies are from the Fermi level, and states are counted down to −12 eV, or −17 for Si 3p. A shell may have gaps between its marks, so its centre is a mean and needn't be a level. Weight in a distant band can pull a mark far out, and the centre too.", "Densities of states are of both spins, and are converged to about 5%, except beside narrow peaks and in dips. Those at the Fermi level are averaged over about 0.1 eV, so beside a steep edge they take in its tail.", "The rest of the states lies in shells that aren't named, such as most elements' outer s, or in no orbital, as between the atoms. Most metals' empty p shells aren't projected on, so their neighbours' counts and shares take in part of that weight.", "The empty d shell of Ca is projected on for the shares, and not for the counts.", "The d shell of Ca is wide enough to take in part of the neighbours' states, so its weight at the Fermi level can be too high."], "values": {"filled_shells": {"Cu 3d": {"electrons_per_atom": 9.7, "centre_eV": -3.68, "lower_mark_eV": -5.0, "upper_mark_eV": -2.4}, "Si 3p": {"electrons_per_atom": 3.7, "centre_eV": -3.62, "lower_mark_eV": -6.6, "upper_mark_eV": -0.6}}, "states_at_the_fermi_level_per_eV_per_atom": 0.26, "mean_states_per_eV_per_atom_in_ranges_from_the_fermi_level": {"−1.5 to 0 eV": 0.37, "−0.3 to 0 eV": 0.3, "0 to 0.3 eV": 0.23, "0 to 1.5 eV": 0.19}, "shares_at_the_fermi_level_percent": {"Si 3p": 45, "Cu 3d": 22, "Ca 3d": 14, "the rest": 19}, "states_at_the_fermi_level_per_eV_per_atom_of_its_element": {"Ca 3d": 0.26, "Cu 3d": 0.1, "Si 3p": 0.41}}, "structure": {"cell": {"a": 7.544, "c": 7.177}, "sites": [["Ca", "4a", 0, 0, 0.25], ["Cu", "16l", 0.1448, 0.6448, 0.1643], ["Si", "8h", 0.3473, 0.8473, 0]], "relaxed_in": "r²SCAN", "starting_structure": "a guess, made by putting other elements into a known structure and scaling its cell"}, "ground_state": {"method": "r²SCAN", "program": "our DFT code", "energy_above_hull_meV_per_atom": 36, "magnetic_order": "none"}, "notes_on_the_results": {"notes": ["Within 1.5 eV of the Fermi level the density of states, per eV and atom and averaged over about 0.1 eV, is highest (0.44) at −1.35 eV. Within 1.5 eV of the Fermi level it is lowest (0.13) at +1.10 eV."]}, "run_times": {"this_property": ["Our DFT code, r²SCAN single point with density of states, 2 runs (14 atoms, 7×7×7 k-mesh, 13×13×13 k-mesh for the density of states): 20 to 37 s each on 16 vCPUs.", "Of these, the runs added for the analysis of the shells (methods run: r²SCAN) used 9.9 vCPU-minutes.", "Of these, the runs added for the analysis of the Fermi level (methods run: r²SCAN) used 5.3 vCPU-minutes.", "A calculation may also rest on runs that weren't added for it."]}}